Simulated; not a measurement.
{"material": "Cm AlGa₃N₄(010) [wurtzite (11-20)] on P-4m2 InGaP₂(100) [zincblende (110)]", "family": "junctions of semiconductors and insulators", "design": {"substrate": "InGaP2", "film": "AlGa3N4", "fit": 1}, "method": "One abrupt interface between two stoichiometric slabs in vacuum, at 0 K, with the film strained to the substrate. Indices are on the axes of each space group's standard setting. Each crystal was relaxed beforehand in r²SCAN+rVV10 in VASP. The learned potential PET-MAD ranked its faces and endings, and with D3 chose the arrangement, and but for magnetic metals and some other magnets set the film's thinning and inner displacements and each slab's far face, which DFT holds as they are. r²SCAN+rVV10 in our DFT code (PAW, 480 eV, dipole correction) relaxed up to 6 Å on each side of the interface, and the same atoms of each slab alone, for up to three pairs of endings. The values are those of the pair with the highest work of separation less the cost of its two cuts, which is the potential's less what the bare slabs gain in DFT. Band edges are those of the unstrained bulk crystals in HSE06, plus any spin–orbit shift from r²SCAN in VASP, lined up by the atoms' potentials in each slab's middle, and followed to the interface along any field there.", "check_against_measurements": {"summary": "The valence offsets were compared with published measurements on 103 pairs, whatever face was measured, and the conduction offsets on 40, many of them derived from measured gaps. They were 0.91 and 0.93 eV off (root mean square). Half of the valence offsets were within 0.38 eV, but 19 missed by over 1 eV, and the worst by 3.9 eV. Sorted afterwards, those with a face that is said to be made neutral by a partly filled plane, or with a warning of a field, did no better than predicting no change, and those with a gap of over 6 eV were about 1.2 eV off. The work and the dipole are unchecked. About a fifth of the library was added after this comparison: most of its magnets, ordered alloys and semimetals, every crystal of over 24 atoms, and those with Pr, Nd or a noble gas.", "properties": {"valence offset": {"bar": "missed, with a mean error in a change of 0.92 eV, against a bar of 0.35 and 1.76 for predicting no change", "least_change_taken_as_resolved": "0.95 eV"}, "conduction offset": {"bar": "missed, with a mean error in a change of 0.70 eV, against a bar of 0.35 and 1.42 for predicting no change", "least_change_taken_as_resolved": "0.95 eV"}}}, "known_limit": "Our DFT code often warns that a k-mesh, which is shifted off Γ, lacks the crystal's symmetry. For 107 bulk crystals with that warning, the HSE06 gaps were within 0.1 eV of VASP's. Its effect on the slabs is untested.", "warnings": ["Under this face, InGaP₂'s ordered cell has planes with unlike shares of In and Ga, where a random alloy's are alike. So its bare levels and the values belong to this ordering and ending, and needn't be the alloy's.", "InGaP₂ is a small ordered cell, which stands for a crystal whose mixed atoms are usually disordered. Its gap and band edges may differ from a random one's by a few tenths of an eV.", "AlGa₃N₄ is a small ordered cell, which stands for a crystal whose mixed atoms are usually disordered. Its gap and band edges may differ from a random one's by a few tenths of an eV.", "Nothing tests how far the two crystals would react in time, or whether this interface could be grown. Other faces, endings or oxygen contents can give very different values."], "substrate": {"formula": "InGaP2", "space_group": "P-4m2", "lattice_lengths_A": [3.985, 3.985, 5.709], "face": "(100)", "cells_in_the_ending": 1, "outer_planes_before_relaxing": "GaP, InP at 2.0 Å", "on_the_relaxed_bare_face": "each element's outermost atom lies at a depth of 0.0 Å for P, 0.7 Å for Ga and 2.1 Å for In", "hse06_gap_eV": 1.78, "r2scan_rvv10_gap_without_spin_orbit_coupling_eV": 1.39, "spin_orbit_coupling_included": true, "bare_ionisation_energy_eV": 5.76, "bare_electron_affinity_eV": 3.98}, "film": {"formula": "AlGa3N4", "space_group": "Cm", "lattice_lengths_A": [11.642, 3.161, 5.475], "face": "(010)", "cells_in_the_ending": 1, "outer_planes_before_relaxing": "AlGa₃N₄, AlGa₃N₄ at 1.6 Å", "on_the_relaxed_bare_face": "each element's outermost atom lies at a depth of 0.0 Å for N, 0.2 Å for Ga and 0.3 Å for Al", "note": "The lattice lengths are the unstrained crystal's, and the bare levels the strained film's.", "hse06_gap_eV": 3.73, "r2scan_rvv10_gap_without_spin_orbit_coupling_eV": 2.87, "spin_orbit_coupling_included": true, "bare_ionisation_energy_eV": 6.7, "bare_electron_affinity_eV": 2.97}, "fit": "2 cells of AlGa₃N₄(010) on 5 of InGaP₂(100), with [001] along [001], in 113.7 Å² and 312 atoms; the film is strained by +4.3% and −3.0% in the plane and −0.5% along its normal", "values": {"valence_offset_eV": -1.32, "conduction_offset_eV": 0.63, "work_of_separation_J_per_m2": 1.21, "shortest_distance_across_A": 1.79, "interface_dipole_eV": -0.38, "alignment": "straddling (type I), with the lower conduction edge in InGaP₂ and the higher valence edge in InGaP₂"}, "standard_errors": {}, "definitions": {"valence_offset_eV": "The film's valence edge less the substrate's.", "conduction_offset_eV": "The film's conduction edge less the substrate's.", "work_of_separation_J_per_m2": "The energy to part the interface into two relaxed slabs, with the film still strained.", "shortest_distance_across_A": "The shortest distance between an atom of the substrate and one of the film.", "interface_dipole_eV": "How far joining raises the film's levels against the substrate's, from where a common vacuum level puts them."}, "search": ["the learned potential PET-MAD, with D3's dispersion, relaxed 32 placings of 2 pairs of endings, and has a work of separation of 1.21 J/m² for this one", "InGaP₂ ends, before relaxing and in one cell of its face, in GaP, InP at 2.0 Å", "AlGa₃N₄ ends, before relaxing and in one cell of its face, in AlGa₃N₄, AlGa₃N₄ at 1.6 Å", "InGaP₂'s indices are on its ordered cell's axes, and its (100) is the (110) face of its parent zincblende", "AlGa₃N₄'s indices are on its ordered cell's axes, and its (010) is the (11-20) face of its parent wurtzite"], "other_endings": ["in the same DFT with InGaP₂ ending in InP, GaP at 2.0 Å, which ranks 0.07 J/m² behind: valence offset −1.40 eV, conduction offset +0.55 eV, dipole −0.12 eV and work of separation 1.14 J/m², with a bare ionisation energy of 5.42 eV for InGaP₂ and N–P nearest across (its joined cell's furthest atom, of P, moved 0.71 Å)"], "bonding": "shortest distance across 1.79 Å (N–P, the film's atom first); contacts within 1.17 times their covalent radii and 0.7 Å of both atoms' shortest: N–P 1.8 per nm² at 1.79–1.81 Å, N–Ga 3.5 per nm² at 1.96–2.07 Å, Ga–P 1.8 per nm² at 2.31–2.32 Å, Al–P 1.8 per nm² at 2.33–2.40 Å, Ga–Ga 2.6 per nm² at 2.35–2.69 Å", "structure": {"cell_A": [[0.0, 5.709, 0.0], [-19.923, 0.0, 0.0], [0.0, 0.0, 56.0]], "symbols": "In P Ga P In P Ga P In P Ga P In P Ga P In P Ga P In P Ga P In P Ga P In P Ga P In P Ga P In P Ga P In P Ga P In P Ga P In P Ga P In P Ga P In P Ga P In P Ga P In P Ga P In P Ga P In P Ga P In P Ga P In P Ga P In P Ga P In P Ga P In P Ga P In P Ga P In P Ga P In P Ga P In P Ga P In P Ga P In P Ga P Ga Ga Ga Al N N N N Ga Ga Ga Al N N N N Ga Ga Ga Al N N N N Ga Ga Ga Al N N N N Ga Ga Ga Al N N N N Ga Ga Ga Al N N N N Ga Ga Ga Al N N N N Ga Ga Ga Al N N N N Ga Ga Ga Al N N N N Ga Ga Ga Al N N N N Ga Ga Ga Al N N N N Ga Ga Ga Al N N N N Ga Ga Ga Al N N N N Ga Ga Ga Al N N N N Ga Ga Ga Al N N N N Ga Ga Ga Al N N N N Ga Ga Ga Al N N N N Ga Ga Ga Al N N N N Ga Ga Ga Al N N N N Ga Ga Ga Al N N N N Ga Ga Ga Al N N N N Ga Ga Ga Al N N N N Ga Ga Ga Al N N N N Ga Ga Ga Al N N N N", "substrate_atoms": 120, "positions_from_the_learned_potential_A": [[-15.94, 5.31, 8.01], [-13.95, 3.95, 7.44], [-13.94, 2.84, 9.55], [-15.94, 1.53, 9.58], [-15.94, 5.7, 11.61], [-13.95, 4.13, 11.58], [-13.95, 2.85, 13.58], [-15.94, 1.55, 13.58], [-15.94, 0.0, 15.57], [-13.95, 4.16, 15.57], [-13.95, 2.85, 17.56], [-15.94, 1.55, 17.56], [-15.94, 0.0, 19.56], [-13.95, 4.16, 19.56], [-13.95, 2.85, 21.55], [-15.94, 1.55, 21.55], [-15.94, 0.0, 23.54], [-13.95, 4.16, 23.54], [-13.95, 2.85, 25.55], [-15.93, 1.56, 25.58], [-15.84, 0.1, 27.64], [-13.93, 4.09, 27.61], [-13.74, 2.85, 29.66], [-15.93, 1.59, 29.79], [-11.96, 5.31, 8.01], [-9.97, 3.95, 7.44], [-9.96, 2.84, 9.55], [-11.95, 1.53, 9.58], [-11.95, 5.7, 11.61], [-9.96, 4.13, 11.58], [-9.96, 2.85, 13.58], [-11.95, 1.55, 13.58], [-11.95, 0.0, 15.57], [-9.96, 4.16, 15.57], [-9.96, 2.85, 17.56], [-11.95, 1.55, 17.56], [-11.95, 0.0, 19.56], [-9.96, 4.16, 19.56], [-9.96, 2.85, 21.55], [-11.95, 1.55, 21.55], [-11.95, 0.0, 23.54], [-9.96, 4.16, 23.54], [-9.97, 2.82, 25.52], [-11.98, 1.52, 25.6], [-11.9, 5.63, 27.58], [-9.92, 4.14, 27.46], [-9.6, 3.27, 29.67], [-12.11, 0.94, 29.91], [-7.98, 5.31, 8.01], [-5.98, 3.95, 7.44], [-5.98, 2.84, 9.55], [-7.97, 1.53, 9.58], [-7.97, 5.7, 11.61], [-5.98, 4.13, 11.58], [-5.98, 2.85, 13.58], [-7.97, 1.55, 13.58], [-7.97, 0.0, 15.57], [-5.98, 4.16, 15.57], [-5.98, 2.85, 17.56], [-7.97, 1.55, 17.56], [-7.97, 0.0, 19.56], [-5.98, 4.16, 19.56], [-5.98, 2.85, 21.55], [-7.97, 1.55, 21.55], [-7.97, 0.0, 23.54], [-5.98, 4.16, 23.54], [-5.99, 2.83, 25.47], [-7.97, 1.56, 25.47], [-7.97, 5.68, 27.41], [-6.04, 4.04, 27.44], [-6.09, 2.59, 29.39], [-8.18, 1.44, 29.4], [-3.99, 5.31, 8.01], [-2.0, 3.95, 7.44], [-1.99, 2.84, 9.55], [-3.98, 1.53, 9.58], [-3.98, 5.7, 11.61], [-1.99, 4.13, 11.58], [-1.99, 2.85, 13.58], [-3.98, 1.55, 13.58], [-3.98, 0.0, 15.57], [-1.99, 4.16, 15.57], [-1.99, 2.85, 17.56], [-3.98, 1.55, 17.56], [-3.98, 0.0, 19.56], [-1.99, 4.16, 19.56], [-1.99, 2.85, 21.55], [-3.98, 1.55, 21.55], [-3.98, 0.0, 23.54], [-1.99, 4.16, 23.54], [-1.97, 2.86, 25.53], [-3.98, 1.57, 25.48], [-4.05, 5.56, 27.31], [-1.97, 4.19, 27.53], [-2.61, 2.96, 29.44], [-4.13, 1.31, 29.29], [-0.01, 5.31, 8.01], [-17.94, 3.95, 7.44], [-17.93, 2.84, 9.55], [-19.92, 1.53, 9.58], [-19.92, 5.7, 11.61], [-17.93, 4.13, 11.58], [-17.93, 2.85, 13.58], [0.0, 1.55, 13.58], [0.0, 0.0, 15.57], [-17.93, 4.16, 15.57], [-17.93, 2.85, 17.56], [0.0, 1.55, 17.56], [0.0, 0.0, 19.56], [-17.93, 4.16, 19.56], [-17.93, 2.85, 21.55], [0.0, 1.55, 21.55], [0.0, 0.0, 23.54], [-17.93, 4.16, 23.54], [-17.93, 2.9, 25.56], [-19.9, 1.56, 25.55], [-0.04, 0.17, 27.65], [-17.89, 4.35, 27.49], [-18.22, 3.14, 29.44], [-0.06, 1.76, 29.62], [-16.57, 1.4, 48.31], [-19.07, 2.9, 48.3], [-1.63, 1.38, 48.3], [-14.08, 2.89, 48.28], [-18.38, 1.19, 48.46], [-0.95, 3.09, 48.56], [-13.39, 1.23, 48.5], [-15.83, 3.08, 48.53], [-11.5, 4.07, 47.01], [-13.98, 0.2, 47.0], [-16.47, 4.06, 47.01], [-18.95, 0.21, 46.98], [-13.44, 4.02, 46.95], [-15.9, 0.21, 46.97], [-18.4, 4.1, 46.96], [-0.91, 0.21, 46.97], [-16.48, 1.19, 45.36], [-18.96, 3.07, 45.36], [-1.53, 1.19, 45.36], [-13.98, 3.07, 45.36], [-18.43, 1.16, 45.38], [-0.97, 3.07, 45.4], [-13.43, 1.23, 45.38], [-15.87, 3.06, 45.39], [-11.5, 4.04, 43.81], [-13.98, 0.22, 43.81], [-16.47, 4.03, 43.81], [-18.96, 0.22, 43.81], [-13.44, 4.02, 43.81], [-15.91, 0.2, 43.81], [-18.41, 4.09, 43.81], [-0.92, 0.19, 43.81], [-16.48, 1.19, 42.24], [-18.96, 3.07, 42.24], [-1.53, 1.18, 42.24], [-13.98, 3.08, 42.24], [-18.42, 1.16, 42.24], [-0.97, 3.05, 42.24], [-13.43, 1.24, 42.24], [-15.86, 3.05, 42.24], [-11.5, 4.04, 40.67], [-13.98, 0.22, 40.67], [-16.47, 4.03, 40.67], [-18.96, 0.22, 40.67], [-13.44, 4.02, 40.67], [-15.91, 0.2, 40.67], [-18.41, 4.09, 40.67], [-0.92, 0.19, 40.67], [-16.48, 1.19, 39.09], [-18.96, 3.07, 39.09], [-1.53, 1.18, 39.09], [-13.98, 3.08, 39.09], [-18.42, 1.16, 39.09], [-0.97, 3.05, 39.09], [-13.43, 1.24, 39.09], [-15.86, 3.05, 39.09], [-11.5, 4.04, 37.52], [-13.98, 0.22, 37.52], [-16.47, 4.03, 37.52], [-18.96, 0.22, 37.52], [-13.44, 4.02, 37.52], [-15.91, 0.2, 37.52], [-18.41, 4.09, 37.52], [-0.92, 0.19, 37.52], [-16.48, 1.2, 35.96], [-18.96, 3.07, 35.95], [-1.54, 1.17, 35.98], [-13.97, 3.08, 35.97], [-18.41, 1.16, 35.93], [-0.96, 3.03, 35.98], [-13.42, 1.24, 35.96], [-15.86, 3.06, 35.94], [-11.5, 4.07, 34.4], [-13.96, 0.21, 34.41], [-16.46, 4.08, 34.42], [-18.96, 0.22, 34.38], [-13.45, 4.02, 34.39], [-15.9, 0.24, 34.34], [-18.38, 4.1, 34.34], [-0.91, 0.16, 34.45], [-16.44, 1.28, 32.81], [-18.92, 3.07, 32.77], [-1.57, 1.1, 32.88], [-13.92, 3.05, 32.85], [-18.36, 1.18, 32.76], [-0.89, 2.92, 32.93], [-13.43, 1.21, 32.83], [-15.81, 3.14, 32.78], [-11.43, 3.95, 31.13], [-13.8, 0.11, 31.26], [-16.43, 4.27, 31.39], [-19.11, 0.24, 31.3], [-13.42, 3.93, 31.26], [-15.75, 0.39, 31.12], [-18.28, 4.2, 31.14], [-0.93, 5.7, 31.51], [-6.61, 1.4, 48.31], [-9.11, 2.9, 48.3], [-11.59, 1.38, 48.3], [-4.12, 2.89, 48.28], [-8.42, 1.19, 48.46], [-10.92, 3.09, 48.56], [-3.43, 1.23, 48.5], [-5.87, 3.08, 48.53], [-1.54, 4.07, 47.01], [-4.02, 0.2, 47.0], [-6.51, 4.06, 47.01], [-8.99, 0.21, 46.98], [-3.48, 4.02, 46.95], [-5.94, 0.21, 46.97], [-8.44, 4.1, 46.96], [-10.87, 0.21, 46.97], [-6.52, 1.19, 45.36], [-9.0, 3.07, 45.36], [-11.49, 1.19, 45.36], [-4.02, 3.07, 45.36], [-8.47, 1.16, 45.38], [-10.93, 3.07, 45.4], [-3.47, 1.23, 45.38], [-5.91, 3.06, 45.39], [-1.54, 4.04, 43.81], [-4.02, 0.22, 43.81], [-6.51, 4.03, 43.81], [-9.0, 0.22, 43.81], [-3.48, 4.02, 43.81], [-5.95, 0.2, 43.81], [-8.45, 4.09, 43.81], [-10.88, 0.19, 43.81], [-6.52, 1.19, 42.24], [-9.0, 3.07, 42.24], [-11.49, 1.18, 42.24], [-4.02, 3.08, 42.24], [-8.46, 1.16, 42.24], [-10.93, 3.05, 42.24], [-3.46, 1.24, 42.24], [-5.9, 3.05, 42.24], [-1.54, 4.04, 40.67], [-4.02, 0.22, 40.67], [-6.51, 4.03, 40.67], [-9.0, 0.22, 40.67], [-3.48, 4.02, 40.67], [-5.95, 0.2, 40.67], [-8.45, 4.09, 40.67], [-10.88, 0.19, 40.67], [-6.52, 1.19, 39.09], [-9.0, 3.07, 39.09], [-11.49, 1.18, 39.09], [-4.02, 3.08, 39.09], [-8.46, 1.16, 39.09], [-10.93, 3.05, 39.09], [-3.46, 1.24, 39.09], [-5.9, 3.05, 39.09], [-1.54, 4.04, 37.52], [-4.02, 0.22, 37.52], [-6.51, 4.03, 37.52], [-9.0, 0.22, 37.52], [-3.48, 4.02, 37.52], [-5.95, 0.2, 37.52], [-8.45, 4.09, 37.52], [-10.88, 0.19, 37.52], [-6.53, 1.19, 35.97], [-8.99, 3.08, 35.95], [-11.48, 1.19, 35.97], [-4.03, 3.06, 35.94], [-8.48, 1.17, 35.96], [-10.93, 3.06, 35.95], [-3.47, 1.22, 35.94], [-5.91, 3.04, 35.95], [-1.55, 4.02, 34.46], [-4.06, 0.18, 34.38], [-6.51, 4.02, 34.37], [-9.0, 0.23, 34.39], [-3.49, 3.97, 34.32], [-5.99, 0.18, 34.42], [-8.46, 4.1, 34.37], [-10.89, 0.22, 34.38], [-6.56, 1.13, 32.8], [-9.02, 3.1, 32.8], [-11.48, 1.24, 32.86], [-4.08, 2.97, 32.75], [-8.53, 1.19, 32.82], [-10.97, 3.11, 32.83], [-3.48, 1.17, 32.79], [-5.95, 2.98, 32.82], [-1.58, 4.06, 31.64], [-4.1, 0.07, 31.25], [-6.6, 4.01, 31.23], [-9.02, 0.28, 31.25], [-3.38, 3.87, 31.15], [-5.95, 0.01, 31.44], [-8.57, 4.16, 31.21], [-10.98, 0.38, 31.15]], "relaxed_positions_A": [[-15.94, 5.31, 8.01], [-13.95, 3.95, 7.44], [-13.94, 2.84, 9.55], [-15.94, 1.53, 9.58], [-15.94, 5.7, 11.61], [-13.95, 4.13, 11.58], [-13.95, 2.85, 13.58], [-15.94, 1.55, 13.58], [-15.94, 0.0, 15.57], [-13.95, 4.16, 15.57], [-13.95, 2.85, 17.56], [-15.94, 1.55, 17.56], [-15.94, 0.0, 19.56], [-13.95, 4.16, 19.56], [-13.95, 2.85, 21.55], [-15.94, 1.55, 21.55], [-15.94, 0.0, 23.54], [-13.95, 4.16, 23.54], [-13.94, 2.87, 25.56], [-15.93, 1.57, 25.57], [-15.85, 0.1, 27.62], [-13.92, 4.11, 27.63], [-13.72, 2.86, 29.68], [-15.9, 1.59, 29.78], [-11.96, 5.31, 8.01], [-9.97, 3.95, 7.44], [-9.96, 2.84, 9.55], [-11.95, 1.53, 9.58], [-11.95, 5.7, 11.61], [-9.96, 4.13, 11.58], [-9.96, 2.85, 13.58], [-11.95, 1.55, 13.58], [-11.95, 0.0, 15.57], [-9.96, 4.16, 15.57], [-9.96, 2.85, 17.56], [-11.95, 1.55, 17.56], [-11.95, 0.0, 19.56], [-9.96, 4.16, 19.56], [-9.96, 2.85, 21.55], [-11.95, 1.55, 21.55], [-11.95, 0.0, 23.54], [-9.96, 4.16, 23.54], [-9.97, 2.82, 25.52], [-11.98, 1.52, 25.6], [-11.88, 5.64, 27.58], [-9.92, 4.13, 27.45], [-9.61, 3.28, 29.68], [-12.13, 0.94, 29.92], [-7.98, 5.31, 8.01], [-5.98, 3.95, 7.44], [-5.98, 2.84, 9.55], [-7.97, 1.53, 9.58], [-7.97, 5.7, 11.61], [-5.98, 4.13, 11.58], [-5.98, 2.85, 13.58], [-7.97, 1.55, 13.58], [-7.97, 0.0, 15.57], [-5.98, 4.16, 15.57], [-5.98, 2.85, 17.56], [-7.97, 1.55, 17.56], [-7.97, 0.0, 19.56], [-5.98, 4.16, 19.56], [-5.98, 2.85, 21.55], [-7.97, 1.55, 21.55], [-7.97, 0.0, 23.54], [-5.98, 4.16, 23.54], [-6.0, 2.85, 25.47], [-7.97, 1.55, 25.47], [-7.97, 5.67, 27.4], [-6.04, 4.04, 27.45], [-6.14, 2.59, 29.42], [-8.22, 1.42, 29.39], [-3.99, 5.31, 8.01], [-2.0, 3.95, 7.44], [-1.99, 2.84, 9.55], [-3.98, 1.53, 9.58], [-3.98, 5.7, 11.61], [-1.99, 4.13, 11.58], [-1.99, 2.85, 13.58], [-3.98, 1.55, 13.58], [-3.98, 0.0, 15.57], [-1.99, 4.16, 15.57], [-1.99, 2.85, 17.56], [-3.98, 1.55, 17.56], [-3.98, 0.0, 19.56], [-1.99, 4.16, 19.56], [-1.99, 2.85, 21.55], [-3.98, 1.55, 21.55], [-3.98, 0.0, 23.54], [-1.99, 4.16, 23.54], [-1.97, 2.85, 25.55], [-3.98, 1.58, 25.48], [-4.06, 5.57, 27.29], [-1.97, 4.19, 27.54], [-2.82, 3.08, 29.44], [-4.16, 1.29, 29.3], [-0.01, 5.31, 8.01], [-17.94, 3.95, 7.44], [-17.93, 2.84, 9.55], [-19.92, 1.53, 9.58], [-19.92, 5.7, 11.61], [-17.93, 4.13, 11.58], [-17.93, 2.85, 13.58], [0.0, 1.55, 13.58], [0.0, 0.0, 15.57], [-17.93, 4.16, 15.57], [-17.93, 2.85, 17.56], [0.0, 1.55, 17.56], [0.0, 0.0, 19.56], [-17.93, 4.16, 19.56], [-17.93, 2.85, 21.55], [0.0, 1.55, 21.55], [0.0, 0.0, 23.54], [-17.93, 4.16, 23.54], [-17.93, 2.9, 25.56], [-19.9, 1.55, 25.56], [-0.04, 0.16, 27.68], [-17.88, 4.33, 27.51], [-18.17, 3.11, 29.46], [-0.01, 1.73, 29.64], [-16.58, 1.4, 48.34], [-19.08, 2.9, 48.34], [-1.63, 1.38, 48.34], [-14.08, 2.89, 48.32], [-18.39, 1.19, 48.5], [-0.96, 3.09, 48.6], [-13.4, 1.23, 48.53], [-15.84, 3.07, 48.56], [-11.51, 4.07, 47.05], [-13.98, 0.2, 47.04], [-16.47, 4.06, 47.05], [-18.96, 0.21, 47.02], [-13.44, 4.02, 46.99], [-15.91, 0.2, 47.01], [-18.41, 4.1, 47.0], [-0.92, 0.21, 47.01], [-16.49, 1.19, 45.4], [-18.97, 3.07, 45.4], [-1.53, 1.19, 45.4], [-13.99, 3.07, 45.4], [-18.44, 1.16, 45.42], [-0.98, 3.07, 45.44], [-13.43, 1.23, 45.42], [-15.88, 3.06, 45.43], [-11.5, 4.04, 43.85], [-13.98, 0.22, 43.85], [-16.47, 4.03, 43.85], [-18.96, 0.22, 43.85], [-13.45, 4.02, 43.85], [-15.92, 0.2, 43.85], [-18.41, 4.09, 43.85], [-0.93, 0.19, 43.85], [-16.48, 1.18, 42.28], [-18.96, 3.07, 42.28], [-1.53, 1.17, 42.28], [-13.98, 3.08, 42.28], [-18.43, 1.16, 42.28], [-0.97, 3.05, 42.28], [-13.43, 1.24, 42.28], [-15.87, 3.05, 42.28], [-11.5, 4.04, 40.7], [-13.98, 0.22, 40.71], [-16.47, 4.03, 40.7], [-18.96, 0.22, 40.71], [-13.45, 4.02, 40.71], [-15.92, 0.2, 40.71], [-18.41, 4.09, 40.71], [-0.93, 0.19, 40.7], [-16.48, 1.18, 39.13], [-18.96, 3.07, 39.13], [-1.53, 1.17, 39.13], [-13.98, 3.08, 39.13], [-18.43, 1.16, 39.13], [-0.97, 3.05, 39.13], [-13.43, 1.24, 39.13], [-15.87, 3.05, 39.13], [-11.5, 4.04, 37.56], [-13.98, 0.22, 37.56], [-16.47, 4.03, 37.56], [-18.96, 0.22, 37.56], [-13.45, 4.02, 37.56], [-15.92, 0.2, 37.56], [-18.41, 4.09, 37.56], [-0.93, 0.19, 37.56], [-16.48, 1.19, 35.98], [-18.96, 3.07, 35.97], [-1.54, 1.17, 36.01], [-13.97, 3.07, 36.0], [-18.41, 1.16, 35.97], [-0.96, 3.03, 36.02], [-13.42, 1.24, 36.0], [-15.86, 3.06, 35.98], [-11.49, 4.06, 34.43], [-13.96, 0.2, 34.44], [-16.45, 4.07, 34.44], [-18.96, 0.22, 34.4], [-13.45, 4.01, 34.43], [-15.89, 0.23, 34.38], [-18.38, 4.09, 34.37], [-0.91, 0.15, 34.5], [-16.43, 1.27, 32.83], [-18.92, 3.07, 32.78], [-1.57, 1.09, 32.91], [-13.91, 3.04, 32.87], [-18.34, 1.17, 32.8], [-0.89, 2.9, 32.96], [-13.42, 1.2, 32.87], [-15.81, 3.13, 32.82], [-11.41, 3.95, 31.16], [-13.8, 0.12, 31.28], [-16.4, 4.25, 31.4], [-19.09, 0.23, 31.31], [-13.42, 3.92, 31.29], [-15.75, 0.39, 31.14], [-18.26, 4.18, 31.17], [-0.9, 5.66, 31.59], [-6.62, 1.4, 48.34], [-9.12, 2.9, 48.34], [-11.59, 1.38, 48.34], [-4.12, 2.89, 48.32], [-8.43, 1.19, 48.5], [-10.92, 3.09, 48.6], [-3.44, 1.23, 48.53], [-5.87, 3.07, 48.56], [-1.54, 4.07, 47.05], [-4.02, 0.2, 47.04], [-6.51, 4.06, 47.05], [-9.0, 0.21, 47.02], [-3.48, 4.02, 46.99], [-5.95, 0.2, 47.01], [-8.45, 4.1, 47.0], [-10.88, 0.21, 47.01], [-6.53, 1.19, 45.4], [-9.0, 3.07, 45.4], [-11.49, 1.19, 45.4], [-4.03, 3.07, 45.4], [-8.47, 1.16, 45.42], [-10.94, 3.07, 45.44], [-3.47, 1.23, 45.42], [-5.91, 3.06, 45.43], [-1.54, 4.04, 43.85], [-4.02, 0.22, 43.85], [-6.51, 4.03, 43.85], [-9.0, 0.22, 43.85], [-3.49, 4.02, 43.85], [-5.95, 0.2, 43.85], [-8.45, 4.09, 43.85], [-10.89, 0.19, 43.85], [-6.52, 1.18, 42.28], [-9.0, 3.07, 42.28], [-11.49, 1.17, 42.28], [-4.02, 3.08, 42.28], [-8.47, 1.16, 42.28], [-10.94, 3.05, 42.28], [-3.47, 1.24, 42.28], [-5.91, 3.05, 42.28], [-1.54, 4.04, 40.7], [-4.02, 0.22, 40.71], [-6.51, 4.03, 40.7], [-9.0, 0.22, 40.71], [-3.49, 4.02, 40.71], [-5.95, 0.2, 40.71], [-8.45, 4.09, 40.71], [-10.89, 0.19, 40.7], [-6.52, 1.18, 39.13], [-9.0, 3.07, 39.13], [-11.49, 1.17, 39.13], [-4.02, 3.08, 39.13], [-8.47, 1.16, 39.13], [-10.94, 3.05, 39.13], [-3.47, 1.24, 39.13], [-5.91, 3.05, 39.13], [-1.54, 4.04, 37.56], [-4.02, 0.22, 37.56], [-6.51, 4.03, 37.56], [-9.0, 0.22, 37.56], [-3.49, 4.02, 37.56], [-5.95, 0.2, 37.56], [-8.45, 4.09, 37.56], [-10.89, 0.19, 37.56], [-6.53, 1.19, 36.0], [-9.0, 3.08, 35.98], [-11.48, 1.19, 36.0], [-4.04, 3.06, 35.97], [-8.49, 1.17, 36.0], [-10.94, 3.06, 35.99], [-3.47, 1.22, 35.98], [-5.92, 3.05, 36.0], [-1.55, 4.01, 34.47], [-4.07, 0.19, 34.4], [-6.52, 4.02, 34.4], [-9.0, 0.23, 34.42], [-3.49, 3.97, 34.36], [-5.99, 0.18, 34.48], [-8.47, 4.1, 34.41], [-10.9, 0.21, 34.42], [-6.56, 1.14, 32.84], [-9.02, 3.11, 32.82], [-11.46, 1.23, 32.88], [-4.1, 2.98, 32.77], [-8.54, 1.19, 32.86], [-10.97, 3.1, 32.87], [-3.48, 1.18, 32.83], [-5.96, 2.99, 32.88], [-1.57, 4.02, 31.63], [-4.12, 0.1, 31.29], [-6.6, 4.01, 31.24], [-9.0, 0.27, 31.27], [-3.39, 3.9, 31.18], [-5.96, 0.02, 31.5], [-8.58, 4.16, 31.25], [-10.98, 0.37, 31.17]], "largest_force_eV_per_A": 0.078}, "run_times": ["structure search with the learned potential PET-MAD and D3 (312 atoms): 950 s on 16 vCPUs (AMD EPYC).", "r²SCAN+rVV10 potentials and edges of a bulk crystal in our DFT code, 2 runs (4 to 8 atoms): 5 to 8 s each on 16 vCPUs (AMD EPYC, Intel Xeon).", "HSE06 band edges of a bulk crystal in our DFT code, 2 runs (4 to 8 atoms): 8 to 14 s each on 16 vCPUs (AMD EPYC, Intel Xeon).", "r²SCAN+rVV10 relaxation of a slab in our DFT code, 2 runs (312 atoms): 1,415 to 2,691 s each on 60 vCPUs (Intel Xeon).", "r²SCAN+rVV10 single point of a slab in our DFT code, 2 runs (312 atoms): 306 to 310 s each on 60 vCPUs (AMD EPYC, Intel Xeon).", "r²SCAN+rVV10 relaxation of a slab in our DFT code, 3 runs (120 to 192 atoms): 224 to 340 s each on 16 vCPUs (AMD EPYC).", "r²SCAN+rVV10 single point of a slab in our DFT code, 3 runs (120 to 192 atoms): 85 to 141 s each on 16 vCPUs (AMD EPYC, Intel Xeon)."]}